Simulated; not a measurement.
{"series": "Adsorption of GaEt3 on the Cl-ended (100) faces of Si and Ge", "what_changes": "the share of Ge", "about": "These values are gathered from the members' own records, and the series may have further members that aren't given here. A pair of members is compared in the methods that have both. The methods disagree on it if two put it in opposite orders, each by more than any stated margin, and it's otherwise too close to tell if one is within that margin. Signs are counted likewise. A percentage is null where the mean size is within the margin. Agreement between methods doesn't show that they're right.", "quantities": [{"quantity": "adsorption energy, in eV", "methods_and_checks": ["Plane-wave PAW DFT, with one adsorbate in a periodic slab's cell. A learned potential proposed the poses, r²SCAN+rVV10 relaxed the best, and the other functionals took its lowest structure, which they relaxed again on metals and left as it was elsewhere, so another form may be lower in them. Each value is for the lowest structure found in which the adsorbate stays whole, counted from the clean slab and the free adsorbate, and is negative for binding. A member that reacted in every start, or in effect in its lowest structure, is missing. Reactions weren't searched for and no barrier was calculated, so a member with no remark on a lower product may be only metastable too. Members can also differ in their cell, as each one's coverage shows, and unlike surfaces in their slab's thickness and in how fully they're ended."], "members": [{"member": "Si(100)-(2×1), with one Cl on each dimer atom", "note": "0.8 per nm²; no bond to the surface; the search also met a lower product of a reaction, at -1.41 eV in r²SCAN+rVV10; its class is unchecked against measurements", "r²SCAN+rVV10": -0.54, "rev-vdW-DF2": -0.49, "RPBE-D3": -0.46, "HSE06-D3": -0.58, "ωB97M-V": -0.6}, {"member": "Si₀.₅Ge₀.₅(100)-(2×1), with one Cl on each dimer atom", "note": "0.8 per nm²; Ga partly bonded to the surface's Cl at 2.90 Å; the search also met a lower product of a reaction, at -1.58 eV in r²SCAN+rVV10; its class is unchecked against measurements", "r²SCAN+rVV10": -0.57, "rev-vdW-DF2": -0.5, "RPBE-D3": -0.46, "HSE06-D3": -0.6, "ωB97M-V": -0.62}, {"member": "Ge(100)-(2×1), with one Cl on each dimer atom", "note": "0.8 per nm²; Ga partly bonded to the surface's Cl at 2.93 Å; the search also met a lower product of a reaction, at -1.72 eV in r²SCAN+rVV10; its class is unchecked against measurements", "r²SCAN+rVV10": -0.54, "rev-vdW-DF2": -0.47, "RPBE-D3": -0.43, "HSE06-D3": -0.58, "ωB97M-V": -0.58}], "agreement": {"margin": 0.05, "all methods": {"on_each_member's_sign": {"agree": 3, "disagree": 0}, "on_each_pair's_order": {"agree": 0, "disagree": 0, "too_close_to_tell": 3}}, "rev-vdW-DF2 against r²SCAN+rVV10": {"on_each_member's_sign": {"agree": 3, "disagree": 0}, "on_each_pair's_order": {"agree": 0, "disagree": 0, "too_close_to_tell": 3}, "mean_difference": 0.0633, "mean_absolute_difference_as_percent_of_the_mean_size": 11.5, "mean_absolute_difference_in_changes_between_members_as_percent_of_their_mean_size": null}, "RPBE-D3 against r²SCAN+rVV10": {"on_each_member's_sign": {"agree": 3, "disagree": 0}, "on_each_pair's_order": {"agree": 0, "disagree": 0, "too_close_to_tell": 3}, "mean_difference": 0.1, "mean_absolute_difference_as_percent_of_the_mean_size": 18.2, "mean_absolute_difference_in_changes_between_members_as_percent_of_their_mean_size": null}, "HSE06-D3 against r²SCAN+rVV10": {"on_each_member's_sign": {"agree": 3, "disagree": 0}, "on_each_pair's_order": {"agree": 0, "disagree": 0, "too_close_to_tell": 3}, "mean_difference": -0.0367, "mean_absolute_difference_as_percent_of_the_mean_size": 6.7, "mean_absolute_difference_in_changes_between_members_as_percent_of_their_mean_size": null}, "ωB97M-V against r²SCAN+rVV10": {"on_each_member's_sign": {"agree": 3, "disagree": 0}, "on_each_pair's_order": {"agree": 0, "disagree": 0, "too_close_to_tell": 3}, "mean_difference": -0.05, "mean_absolute_difference_as_percent_of_the_mean_size": 9.1, "mean_absolute_difference_in_changes_between_members_as_percent_of_their_mean_size": null}}}]}